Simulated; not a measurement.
{"material": "Fdd2 PdF₄(110) on I-42d ZnSnP₂(101)", "family": "junctions of semiconductors and insulators", "design": {"substrate": "ZnSnP2", "film": "PdF4", "fit": 1}, "method": "One abrupt interface between two stoichiometric slabs in vacuum, at 0 K, with the film strained to the substrate. Each crystal was relaxed beforehand in r²SCAN+rVV10 in VASP. The learned potential PET-MAD ranked its faces and endings, and with D3 chose the arrangement, and but for a ferromagnet set the film's thinning and inner displacements and each slab's far face, which DFT holds as they are. r²SCAN+rVV10 in our DFT code (PAW, 480 eV, dipole correction) relaxed up to 6 Å on each side of the interface, and the same atoms of each slab alone, for up to three pairs of endings. The values are those of the pair with the highest work of separation less what its two cuts cost in the potential. Band edges are those of the unstrained bulk crystals in HSE06, plus any spin–orbit shift from r²SCAN in VASP, lined up by the atoms' potentials in each slab's middle, and followed to the interface along any field there.", "check_against_measurements": {"summary": "The valence offsets were compared with published measurements on 103 pairs, whatever face was measured, and the conduction offsets on 40, many of them derived from measured gaps. They were 0.91 and 0.93 eV off (root mean square). Half of the valence offsets were within 0.38 eV, but 19 missed by over 1 eV, and the worst by 3.9 eV. Sorted afterwards, those with a face that is said to be made neutral by a partly filled plane, or with a warning of a field, did no better than predicting no change, and those with a gap of over 6 eV were about 1.2 eV off. The work and the dipole are unchecked. About a fifth of the library was added after this comparison: most of its magnets, ordered alloys and semimetals, every crystal of over 24 atoms, and those with Pr, Nd or a noble gas.", "properties": {"valence offset": {"bar": "missed, with a mean error in a change of 0.92 eV, against a bar of 0.35 and 1.76 for predicting no change", "least_change_taken_as_resolved": "0.95 eV"}, "conduction offset": {"bar": "missed, with a mean error in a change of 0.70 eV, against a bar of 0.35 and 1.42 for predicting no change", "least_change_taken_as_resolved": "0.95 eV"}}}, "warnings": ["ZnSnP₂'s bare levels, and so the dipole, are those of its partly filled plane, and may be far from a real surface's.", "Nothing tests whether the two crystals would react, or whether this interface could be grown. Other faces, endings or oxygen contents can give very different values."], "caution": "Some of these results are doubtful; see the notes after them.", "substrate": {"formula": "ZnSnP2", "space_group": "I-42d", "lattice_lengths_A": [5.631, 5.631, 11.285], "face": "(101)", "cells_in_the_ending": 2, "outer_planes_before_relaxing": "P, Zn₂ at 0.6 Å, P₂ at 1.1 Å, Sn₂ at 1.9 Å", "hse06_gap_eV": 1.72, "spin_orbit_coupling_included": true, "bare_ionisation_energy_eV": 5.23, "bare_electron_affinity_eV": 3.51}, "film": {"formula": "PdF4", "space_group": "Fdd2", "lattice_lengths_A": [9.1, 9.437, 5.586], "face": "(110)", "cells_in_the_ending": 1, "outer_planes_before_relaxing": "F, F at 0.6 Å, Pd₂F₂ at 1.8 Å, F₂ at 2.1 Å", "hse06_gap_eV": 2.96, "spin_orbit_coupling_included": true, "bare_ionisation_energy_eV": 10.76, "bare_electron_affinity_eV": 7.81}, "fit": "2 cells of PdF₄(110) on 2 of ZnSnP₂(101), with [001] along [010], in 71.0 Å² and 220 atoms; the film is strained by +0.8% and −3.8% in the plane and +0.8% along its normal", "values": {"valence_offset_eV": -1.93, "conduction_offset_eV": -0.69, "work_of_separation_J_per_m2": 3.38, "shortest_distance_across_A": 1.61, "interface_dipole_eV": 3.6, "alignment": "staggered (type II), with the lower conduction edge in PdF₄ and the higher valence edge in ZnSnP₂"}, "standard_errors": {}, "definitions": {"valence_offset_eV": "The film's valence edge less the substrate's.", "conduction_offset_eV": "The film's conduction edge less the substrate's.", "work_of_separation_J_per_m2": "The energy to part the interface into two relaxed slabs, with the film still strained.", "shortest_distance_across_A": "The shortest distance between an atom of the substrate and one of the film.", "interface_dipole_eV": "How far joining raises the film's levels against the substrate's, from where a common vacuum level puts them."}, "search": ["the learned potential PET-MAD, with D3's dispersion, relaxed 64 placings of 2 pairs of endings, and has a work of separation of 3.52 J/m² for this one", "ZnSnP₂(101) is made neutral by a partly filled outer plane, and ends, before relaxing and in 2 cells of its face, in P, Zn₂ at 0.6 Å, P₂ at 1.1 Å, Sn₂ at 1.9 Å", "PdF₄ ends, before relaxing and in one cell of its face, in F, F at 0.6 Å, Pd₂F₂ at 1.8 Å, F₂ at 2.1 Å"], "other_endings": [], "bonding": "shortest distance across 1.61 Å (F–P, the film's atom first); contacts within 1.17 times their covalent radii and 0.7 Å of both atoms' shortest: F–P 1.4 per nm² at 1.61 Å, F–Zn 7.0 per nm² at 1.94–2.03 Å, F–Sn 5.6 per nm² at 2.00–2.18 Å, Pd–P 1.4 per nm² at 2.23 Å", "structure": {"cell_A": [[5.631, 0.0, 0.0], [0.0, 12.612, 0.0], [0.0, 0.0, 61.44]], "symbols": "P Zn Zn P P Sn Sn P P Sn Sn P P Zn Zn P P Zn Zn P P Sn Sn P P Sn Sn P P Zn Zn P P Zn Zn P P Sn Sn P P Sn Sn P P Zn Zn P P Zn Zn P P Sn Sn P P Sn Sn P P Zn Zn P P Zn Zn P P Sn Sn P P Sn Sn P P Zn Zn P F F F F Pd Pd F F F F F F F F Pd Pd F F F F F F F F Pd Pd F F F F F F F F Pd Pd F F F F F F F F Pd Pd F F F F F F F F Pd Pd F F F F F F F F Pd Pd F F F F F F F F Pd Pd F F F F F F F F Pd Pd F F F F F F F F Pd Pd F F F F F F F F Pd Pd F F F F F F F F Pd Pd F F F F F F F F Pd Pd F F F F F F F F Pd Pd F F F F", "substrate_atoms": 80, "positions_from_the_learned_potential_A": [[3.44, 7.5, 6.63], [2.98, 9.81, 7.44], [0.9, 3.57, 7.6], [4.14, 11.94, 7.38], [1.86, 6.05, 7.49], [2.65, 1.42, 8.07], [5.45, 7.52, 8.28], [1.25, 9.51, 8.94], [4.49, 3.18, 8.86], [5.48, 11.52, 9.47], [2.96, 5.09, 9.62], [1.45, 0.72, 10.25], [4.22, 7.07, 10.41], [0.04, 2.51, 10.82], [2.73, 8.91, 10.77], [4.07, 10.76, 11.44], [1.3, 4.44, 11.42], [2.82, 0.03, 12.07], [0.0, 6.34, 12.07], [4.22, 1.87, 12.59], [1.41, 8.17, 12.59], [2.82, 3.81, 13.33], [0.0, 10.12, 13.33], [1.53, 12.01, 13.96], [4.35, 5.7, 13.96], [0.0, 1.29, 14.59], [2.82, 7.59, 14.59], [1.41, 3.23, 15.33], [4.22, 9.54, 15.33], [0.0, 5.07, 15.85], [2.82, 11.38, 15.85], [4.1, 0.65, 16.48], [1.28, 6.96, 16.48], [2.82, 2.55, 17.11], [0.0, 8.85, 17.11], [4.22, 4.38, 17.63], [1.41, 10.69, 17.63], [2.82, 6.33, 18.37], [0.0, 0.02, 18.37], [1.53, 1.91, 19.0], [4.35, 8.22, 19.0], [0.0, 3.8, 19.63], [2.82, 10.11, 19.63], [1.41, 5.75, 20.37], [4.22, 12.05, 20.37], [0.0, 7.58, 20.89], [2.82, 1.28, 20.89], [4.1, 3.17, 21.52], [1.28, 9.47, 21.52], [2.82, 5.06, 22.15], [0.0, 11.37, 22.15], [4.22, 6.9, 22.67], [1.41, 0.59, 22.67], [2.82, 8.84, 23.41], [0.0, 2.54, 23.41], [1.53, 4.43, 24.04], [4.35, 10.73, 24.04], [0.0, 6.32, 24.67], [2.82, 0.01, 24.67], [1.41, 8.26, 25.41], [4.22, 1.96, 25.41], [0.03, 10.12, 25.93], [2.83, 3.78, 25.92], [4.05, 5.73, 26.5], [1.31, 12.0, 26.59], [2.8, 7.64, 27.25], [5.6, 1.23, 27.24], [4.29, 9.41, 27.66], [1.36, 3.1, 27.61], [2.91, 11.3, 28.5], [0.04, 5.13, 28.29], [1.48, 6.97, 29.1], [4.28, 0.68, 29.15], [5.51, 8.87, 29.86], [2.6, 2.55, 29.75], [1.28, 10.87, 30.39], [4.2, 4.52, 30.2], [5.02, 12.17, 31.17], [2.68, 6.43, 31.09], [0.12, 3.39, 31.21], [2.88, 1.84, 54.81], [2.53, 4.68, 54.39], [4.24, 6.61, 53.18], [1.37, 6.68, 53.13], [2.95, 1.61, 52.98], [1.43, 4.78, 52.92], [1.4, 2.86, 52.75], [4.25, 2.91, 52.82], [2.74, 4.92, 51.62], [0.02, 4.89, 51.51], [2.84, 1.35, 50.99], [5.52, 1.33, 50.92], [1.39, 3.33, 49.8], [4.18, 3.38, 49.81], [0.1, 4.63, 49.58], [4.25, 1.47, 49.59], [4.18, 5.87, 49.4], [1.39, 5.92, 49.38], [5.53, 1.61, 48.26], [2.79, 1.6, 48.21], [5.6, 4.36, 47.66], [2.72, 4.37, 47.62], [4.21, 6.4, 46.48], [1.35, 6.41, 46.49], [2.89, 1.36, 46.28], [1.43, 4.51, 46.29], [1.35, 2.61, 46.08], [4.21, 2.62, 46.08], [2.72, 4.65, 44.96], [5.6, 4.64, 44.91], [2.79, 1.09, 44.36], [5.53, 1.1, 44.31], [1.4, 3.13, 43.18], [4.17, 3.14, 43.18], [0.08, 4.4, 42.98], [4.25, 1.24, 42.99], [4.17, 5.65, 42.78], [1.4, 5.66, 42.77], [5.53, 1.38, 41.66], [2.79, 1.37, 41.61], [5.6, 4.13, 41.06], [2.72, 4.14, 41.01], [4.21, 6.17, 39.88], [1.35, 6.18, 39.88], [2.89, 1.13, 39.68], [1.43, 4.28, 39.68], [1.35, 2.38, 39.48], [4.21, 2.39, 39.47], [2.72, 4.42, 38.36], [5.6, 4.41, 38.3], [2.79, 7.17, 37.75], [5.53, 7.18, 37.71], [1.33, 2.99, 36.38], [4.14, 2.87, 36.51], [5.6, 4.24, 36.36], [4.25, 0.94, 36.38], [4.02, 5.44, 36.28], [1.18, 5.63, 36.2], [5.4, 1.04, 34.93], [2.76, 0.95, 35.09], [5.38, 4.35, 34.37], [2.6, 4.6, 34.35], [4.02, 6.26, 32.56], [1.21, 6.0, 32.32], [4.02, 8.05, 33.38], [1.23, 4.17, 33.06], [1.22, 2.36, 33.7], [4.94, 2.14, 31.81], [2.75, 3.7, 31.91], [4.09, 7.49, 30.08], [2.88, 8.14, 54.81], [2.53, 10.98, 54.39], [4.24, 0.31, 53.18], [1.37, 0.38, 53.13], [2.95, 7.92, 52.98], [1.43, 11.08, 52.92], [1.4, 9.17, 52.75], [4.25, 9.22, 52.82], [2.74, 11.22, 51.62], [0.02, 11.19, 51.51], [2.84, 7.66, 50.99], [5.52, 7.64, 50.92], [1.39, 9.64, 49.8], [4.18, 9.69, 49.81], [0.1, 10.93, 49.58], [4.25, 7.78, 49.59], [4.18, 12.18, 49.4], [1.39, 12.23, 49.38], [5.53, 7.92, 48.26], [2.79, 7.91, 48.21], [5.6, 10.67, 47.66], [2.72, 10.67, 47.62], [4.21, 0.09, 46.48], [1.35, 0.1, 46.49], [2.89, 7.66, 46.28], [1.43, 10.82, 46.29], [1.35, 8.92, 46.08], [4.21, 8.92, 46.08], [2.72, 10.96, 44.96], [5.6, 10.95, 44.91], [2.79, 7.4, 44.36], [5.53, 7.41, 44.31], [1.4, 9.44, 43.18], [4.17, 9.45, 43.18], [0.08, 10.7, 42.98], [4.25, 7.55, 42.99], [4.17, 11.96, 42.78], [1.4, 11.96, 42.77], [5.53, 7.69, 41.66], [2.79, 7.68, 41.61], [5.6, 10.44, 41.06], [2.72, 10.44, 41.01], [4.21, 12.48, 39.88], [1.35, 12.49, 39.88], [2.89, 7.43, 39.68], [1.43, 10.59, 39.68], [1.35, 8.69, 39.48], [4.21, 8.7, 39.47], [2.72, 10.73, 38.36], [5.6, 10.72, 38.3], [2.79, 0.86, 37.75], [5.53, 0.87, 37.71], [1.54, 9.09, 36.64], [4.29, 9.24, 36.56], [0.28, 10.42, 36.35], [4.2, 7.34, 36.41], [4.33, 11.64, 36.11], [1.58, 11.71, 36.16], [5.36, 7.51, 34.81], [2.86, 7.5, 34.88], [0.61, 10.06, 34.47], [3.74, 9.82, 33.95], [3.73, 12.24, 32.6], [0.62, 12.08, 32.74], [2.55, 1.07, 33.17], [1.65, 10.38, 32.52], [2.51, 8.51, 32.11], [5.42, 8.56, 32.0], [4.09, 10.3, 30.64], [2.02, 1.19, 31.2]], "relaxed_positions_A": [[3.44, 7.5, 6.63], [2.98, 9.81, 7.44], [0.9, 3.57, 7.6], [4.14, 11.94, 7.38], [1.86, 6.05, 7.49], [2.65, 1.42, 8.07], [5.45, 7.52, 8.28], [1.25, 9.51, 8.94], [4.49, 3.18, 8.86], [5.48, 11.52, 9.47], [2.96, 5.09, 9.62], [1.45, 0.72, 10.25], [4.22, 7.07, 10.41], [0.04, 2.51, 10.82], [2.73, 8.91, 10.77], [4.07, 10.76, 11.44], [1.3, 4.44, 11.42], [2.82, 0.03, 12.07], [0.0, 6.34, 12.07], [4.22, 1.87, 12.59], [1.41, 8.17, 12.59], [2.82, 3.81, 13.33], [0.0, 10.12, 13.33], [1.53, 12.01, 13.96], [4.35, 5.7, 13.96], [0.0, 1.29, 14.59], [2.82, 7.59, 14.59], [1.41, 3.23, 15.33], [4.22, 9.54, 15.33], [0.0, 5.07, 15.85], [2.82, 11.38, 15.85], [4.1, 0.65, 16.48], [1.28, 6.96, 16.48], [2.82, 2.55, 17.11], [0.0, 8.85, 17.11], [4.22, 4.38, 17.63], [1.41, 10.69, 17.63], [2.82, 6.33, 18.37], [0.0, 0.02, 18.37], [1.53, 1.91, 19.0], [4.35, 8.22, 19.0], [0.0, 3.8, 19.63], [2.82, 10.11, 19.63], [1.41, 5.75, 20.37], [4.22, 12.05, 20.37], [0.0, 7.58, 20.89], [2.82, 1.28, 20.89], [4.1, 3.17, 21.52], [1.28, 9.47, 21.52], [2.82, 5.06, 22.15], [0.0, 11.37, 22.15], [4.22, 6.9, 22.67], [1.41, 0.59, 22.67], [2.82, 8.84, 23.41], [0.0, 2.54, 23.41], [1.53, 4.43, 24.04], [4.35, 10.73, 24.04], [0.0, 6.32, 24.67], [2.82, 0.01, 24.67], [1.41, 8.26, 25.41], [4.22, 1.96, 25.41], [0.02, 10.12, 25.91], [2.83, 3.79, 25.91], [4.04, 5.72, 26.51], [1.31, 11.99, 26.59], [2.79, 7.62, 27.26], [5.59, 1.22, 27.22], [4.27, 9.4, 27.64], [1.36, 3.1, 27.61], [2.91, 11.3, 28.48], [0.03, 5.13, 28.3], [1.47, 6.97, 29.13], [4.31, 0.67, 29.14], [5.49, 8.89, 29.84], [2.64, 2.54, 29.71], [1.3, 10.86, 30.38], [4.18, 4.53, 30.23], [5.03, 12.16, 31.16], [2.69, 6.4, 31.12], [0.09, 3.39, 31.23], [2.89, 1.83, 54.82], [2.53, 4.67, 54.4], [4.24, 6.6, 53.2], [1.38, 6.67, 53.15], [2.96, 1.6, 53.0], [1.44, 4.77, 52.93], [1.41, 2.86, 52.77], [4.26, 2.9, 52.84], [2.75, 4.91, 51.63], [0.03, 4.88, 51.52], [2.85, 1.34, 51.01], [5.53, 1.32, 50.93], [1.4, 3.32, 49.81], [4.19, 3.37, 49.82], [0.11, 4.62, 49.6], [4.26, 1.47, 49.61], [4.19, 5.86, 49.41], [1.4, 5.91, 49.4], [5.54, 1.6, 48.28], [2.8, 1.59, 48.23], [5.61, 4.35, 47.68], [2.72, 4.36, 47.63], [4.22, 6.39, 46.5], [1.36, 6.4, 46.5], [2.9, 1.35, 46.3], [1.44, 4.5, 46.3], [1.36, 2.6, 46.09], [4.22, 2.61, 46.09], [2.73, 4.64, 44.97], [5.61, 4.63, 44.92], [2.8, 1.08, 44.37], [5.54, 1.09, 44.33], [1.4, 3.12, 43.2], [4.17, 3.13, 43.2], [0.08, 4.39, 43.0], [4.26, 1.23, 43.0], [4.18, 5.64, 42.79], [1.41, 5.65, 42.79], [5.54, 1.37, 41.67], [2.8, 1.36, 41.62], [5.61, 4.12, 41.07], [2.72, 4.13, 41.03], [4.22, 6.16, 39.89], [1.36, 6.17, 39.9], [2.9, 1.12, 39.69], [1.44, 4.27, 39.7], [1.36, 2.37, 39.49], [4.22, 2.38, 39.48], [2.73, 4.41, 38.37], [5.61, 4.4, 38.32], [2.8, 7.16, 37.77], [5.54, 7.17, 37.72], [1.32, 2.96, 36.41], [4.15, 2.86, 36.53], [5.61, 4.23, 36.38], [4.25, 0.93, 36.4], [4.04, 5.43, 36.3], [1.18, 5.62, 36.22], [5.41, 1.01, 34.96], [2.78, 0.95, 35.1], [5.38, 4.33, 34.41], [2.62, 4.49, 34.43], [4.06, 6.29, 32.59], [1.26, 5.98, 32.41], [4.03, 8.08, 33.37], [1.24, 4.14, 33.11], [1.19, 2.32, 33.71], [4.93, 2.13, 31.84], [2.72, 3.69, 31.96], [4.09, 7.5, 30.11], [2.89, 8.13, 54.82], [2.53, 10.97, 54.4], [4.24, 0.3, 53.2], [1.38, 0.37, 53.15], [2.96, 7.91, 53.0], [1.44, 11.07, 52.93], [1.41, 9.16, 52.77], [4.26, 9.21, 52.84], [2.75, 11.21, 51.63], [0.03, 11.19, 51.52], [2.85, 7.65, 51.01], [5.53, 7.63, 50.93], [1.4, 9.63, 49.81], [4.19, 9.68, 49.82], [0.11, 10.92, 49.6], [4.26, 7.77, 49.61], [4.19, 12.17, 49.41], [1.4, 12.22, 49.4], [5.54, 7.91, 48.28], [2.8, 7.9, 48.23], [5.61, 10.66, 47.68], [2.72, 10.66, 47.63], [4.22, 0.08, 46.5], [1.36, 0.1, 46.5], [2.9, 7.65, 46.3], [1.44, 10.81, 46.3], [1.36, 8.91, 46.09], [4.22, 8.92, 46.09], [2.73, 10.95, 44.97], [5.61, 10.94, 44.92], [2.8, 7.39, 44.37], [5.54, 7.4, 44.33], [1.4, 9.43, 43.2], [4.17, 9.44, 43.2], [0.08, 10.69, 43.0], [4.26, 7.54, 43.0], [4.18, 11.95, 42.79], [1.41, 11.95, 42.79], [5.54, 7.68, 41.67], [2.8, 7.67, 41.62], [5.61, 10.43, 41.07], [2.72, 10.43, 41.03], [4.22, 12.47, 39.89], [1.36, 12.48, 39.9], [2.9, 7.42, 39.69], [1.44, 10.58, 39.7], [1.36, 8.68, 39.49], [4.22, 8.69, 39.48], [2.73, 10.72, 38.37], [5.61, 10.71, 38.32], [2.8, 0.85, 37.77], [5.54, 0.86, 37.72], [1.52, 9.09, 36.64], [4.29, 9.23, 36.57], [0.27, 10.41, 36.37], [4.22, 7.33, 36.42], [4.32, 11.64, 36.14], [1.57, 11.7, 36.18], [5.38, 7.49, 34.84], [2.88, 7.5, 34.91], [0.55, 10.07, 34.5], [3.7, 9.86, 33.91], [3.74, 12.26, 32.6], [0.63, 12.08, 32.75], [2.55, 1.06, 33.17], [1.64, 10.36, 32.53], [2.5, 8.5, 32.11], [5.44, 8.61, 32.0], [4.09, 10.32, 30.64], [2.01, 1.21, 31.19]], "largest_force_eV_per_A": 0.028}, "notes_on_the_results": {"known_limit": "An outer plane is only partly filled on PdF₄(110) (which keeps F of a plane of F₂). Such a face's bare levels may be far from a real surface's, and so may the line-up where the crystals hardly bond. The comparison with measurements didn't count these among its partly filled polar planes. The crystals have begun to react or mix, which the values include, where atoms have lost at least half of their shortest bonds to their own crystal and are bonded to the other: 1 P of ZnSnP₂ (from Sn to F), 2 F of PdF₄ (from Pd to Zn), 1 F of PdF₄ (from Pd to P) and 2 F of PdF₄ (from Pd to Sn). Our DFT code often warns that a k-mesh, which is shifted off Γ, lacks the crystal's symmetry. For 107 bulk crystals with that warning, the HSE06 gaps were within 0.1 eV of VASP's. Its effect on the slabs is untested.", "warnings": ["The slab of PdF₄ carries a field, by which its levels are put 0.25 eV lower at the interface than in its middle. The values are less sure for that.", "Alone, the slab of PdF₄ has states deep in its gap, as a face that isn't fully reconstructed does. Its bare levels, the dipole and the work may therefore be far from a real surface's.", "The joined cell has next to no gap in r²SCAN, so the offsets depend on how the states there are filled.", "The interface has rearranged, moving an atom of P in ZnSnP₂ by 1.9 Å and an atom of F in PdF₄ by 1.8 Å. The work includes that, and another search could end elsewhere."]}, "run_times": ["structure search with the learned potential PET-MAD and D3 (220 atoms): 1,315 s on 16 vCPUs (AMD EPYC).", "r²SCAN+rVV10 potentials and edges of a bulk crystal in our DFT code, 2 runs (8 to 10 atoms): 7 to 9 s each on 16 vCPUs (AMD EPYC).", "HSE06 band edges of a bulk crystal in our DFT code, 2 runs (8 to 10 atoms): 9 to 19 s each on 16 vCPUs (AMD EPYC, Intel Xeon).", "r²SCAN+rVV10 relaxation of a slab in our DFT code, 3 runs (80 to 220 atoms): 106 to 1,404 s each on 16 vCPUs (AMD EPYC, Intel Xeon).", "r²SCAN+rVV10 single point of a slab in our DFT code, 3 runs (80 to 220 atoms): 57 to 410 s each on 16 vCPUs (AMD EPYC, Intel Xeon)."]}